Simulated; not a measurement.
{"interface": "coincidence interface of tetragonal MoSi2(110) with O-terminated α-quartz SiO2(0001)", "series": ["Clean interfaces of tetragonal MoSi2(110) with liners and caps", "Clean interfaces of conductors with O-terminated α-quartz SiO2(0001)"], "method": "Plane-wave PAW r²SCAN in our DFT code, at 0 K, with a smooth cutoff centred on 540 eV. The cell is a superlattice of 260 atoms and 159 Å², with no vacuum. The wire, MoSi2, has its own lattice, and its partner is strained to fit. The atoms and the period were relaxed with 2×2 k-points in the plane and 0.25 eV of Gaussian smearing. The works are from single points with 3×3 k-points and 0.2 eV, extrapolated to no smearing, each with a search for lower electronic states, magnetic ones included. The superlattice's k-points are staggered along z on purpose, for which our DFT code can warn of an asymmetric mesh. A parted cell has 13 Å of vacuum and a dipole correction, and was shaken and relaxed, with the atoms at the superlattice's second interface held. No reconstruction of a bare face was searched for. r²SCAN+rVV10, PBEsol and RPBE are single points on those structures, scaled to their own volumes of MoSi2.", "search": "The learned potentials PET-MAD-XS and PET-MAD proposed forms of a slab, in three independent searches. They made 240 relaxations and 304 short anneals, over translations of one crystal and over the number of MoSi2 formula units at the interface. DFT's low forms then had 24 anneals of 20 ps on another learned potential. The first three searches were then repeated from new seeds, and DFT's low forms had 56 more anneals, of 40 ps. The orientation and the partner's termination were chosen, and not searched. The interface was kept sharp, so mixing and reaction weren't tried. The wire's termination was chosen too, and it kept its formula, though a real interface may be richer in one of its elements. r²SCAN relaxed 51 of the forms. The lowest (on the finer mesh, where several were close), or a more symmetric one within 0.03 eV of it, was closed into the superlattice, whose second interface is as cut. That was relaxed again when shaken, and with the wire's unlike atoms exchanged as the potential proposed. That led to a lower form once, and the last is given.", "known_errors": "On the same structures of nine interfaces with small repeats and no magnetic metal, two of them with compound wires, VASP's r²SCAN (with rVV10 for one), on other k-points, gave works of separation within 0.05 J/m², and within 1.4%, of our DFT code's. In 12 interfaces with elemental wires that were drawn at random, and in five on SiO2, further anneals of twice the length, from another seed, found no form over 0.05 eV lower. No conductor's thickness was tested. A real liner is often amorphous, off its formula, oxidised or mixed with the wire, and a small cell has no widely spaced misfit dislocations.", "lab_check": "This sort missed its lab check, of works of adhesion. Differences between pairs were off by 1.35 J/m², or 143% of their measured size. Ours was the weakest of the one to three interfaces that we calculated for a pair. Those are at 0 K, and their bare faces can be far more reactive than real ones, while most measurements were made hot.", "doubts": ["The partner is strained by up to 4.4%, which a thick film wouldn't be.", "Some of these results are doubtful; see the notes after them."], "works": {"about": "The work of adhesion parts the two materials, and leaves a perfect face of MoSi2, for which any atoms come from or go to its bulk. Where the interface had moved the partner's atoms far, its face was also relaxed as cut, and the lower one counts. The work of separation leaves each face with the atoms that it had at the interface, in the nearest minimum, which needn't be their lowest. The last work parts the wire itself, and leaves its 33 nearest atoms in the cell on the partner, in the nearest minimum. The cut just behind its first, partial layer wasn't tried, and may be weaker.", "work_of_adhesion_J_m2": {"r²SCAN": 4.83, "r²SCAN+rVV10": 5.09, "PBEsol": 4.55, "RPBE": 4.02}, "work_of_separation_J_m2": {"r²SCAN": 5.44, "r²SCAN+rVV10": 5.72, "PBEsol": 5.23, "RPBE": 4.54}, "work_of_parting_within_the_wire_J_m2": {"r²SCAN": 3.98, "r²SCAN+rVV10": 4.47, "PBEsol": 4.37, "RPBE": 3.48}, "bonds_that_the_partners_bare_face_formed_in_r²SCAN_A": {"O-O": [1.45, 1.6, 1.61, 1.61, 1.61, 1.62]}, "weaker_cut_by_the_works_of_separation_and_of_parting": {"within the wire": ["r²SCAN", "r²SCAN+rVV10", "PBEsol", "RPBE"]}}, "r²SCAN": {"surface_cells_of_wire_and_partner": [9, 7], "angle_between_their_shortest_lattice_vectors_deg": 19.0, "wire_strain_percent": 0, "partner_principal_strains_percent": [4.4, 4.0], "wire_thickness_A": 11.6, "partner_thickness_A": 11.3, "wire_atoms_in_a_full_layer": 27, "wire_atoms_added_at_the_interface": 6, "wires_outer_layers": [{"atoms": 6, "spacing_from_the_partners_first_layer_A": 0.84}, {"atoms": 27, "spacing_from_the_partners_first_layer_A": 2.99}], "pairs_across_the_interface": {"Mo-O": {"shortest_A": 1.95, "within_2.64_A": {"pairs_per_nm2": 2.5, "mean_A": 2.26}}, "Mo-Si": {"shortest_A": 3.43}, "Si-O": {"shortest_A": 1.62, "within_2.12_A": {"pairs_per_nm2": 7.5, "mean_A": 1.64}}, "Si-Si": {"shortest_A": 2.95}}, "layers": {"the wire's first layer": {"Si": {"atoms": 6, "bader_charge_e": 1.68, "range_of_heights_A": 0.11}}, "the wire's second layer": {"Mo": {"atoms": 11, "bader_charge_e": 0.29, "range_of_heights_A": 1.18}, "Si": {"atoms": 16, "bader_charge_e": -0.09, "range_of_heights_A": 0.14}}, "the partner's first layer": {"O": {"atoms": 7, "bader_charge_e": -1.67, "range_of_heights_A": 1.23}}, "the wire's middle": {"Mo": {"atoms": 9, "bader_charge_e": 0.17}, "Si": {"atoms": 18, "bader_charge_e": -0.07}}, "the partner's middle": {"O": {"atoms": 28, "bader_charge_e": -1.68}, "Si": {"atoms": 11, "bader_charge_e": 3.37}}}, "work_functions_of_the_bare_faces_eV": {"wire": 4.08}, "sum_of_the_sizes_of_the_atoms_moments_muB": {"joined": 0.0, "parted between the materials": 1.7, "parted within the wire": 3.1}, "with_more_or_fewer_of_the_wires_atoms": {"about": "These are on the relaxations' mesh, with atoms taken from or given to bulk MoSi2. The search's slabs have only about 8 Å of the wire, with a free face, and could slide and rebuild. They're from before the exchanges, which were tried only on the chosen form. Their silica's far side is bare and held as cut. "}}, "structure": {"about": "The superlattice's repeat, relaxed in r²SCAN, in Å. The interface is at z = 11.46, with the wire below it, and x is the wire's [-111].", "cell": [[13.552, 0.0, 0.0], [6.744, 11.755, 0.0], [-0.234, 0.089, 22.927]], "atoms": ["Si 16.516 5.208 0.252", "Si 14.206 8.975 0.281", "Si 16.353 10.419 0.336", "Si 11.933 5.320 0.374", "Si 7.395 2.476 0.444", "Si 7.354 10.395 0.459", "Si 11.919 10.469 0.474", "Si 7.378 5.059 0.493", "Si 9.690 6.480 0.521", "Mo 9.691 11.632 0.635", "Si 2.939 2.711 0.666", "Mo 16.520 7.820 0.676", "Mo 14.160 3.919 0.703", "Mo 18.681 11.581 0.721", "Mo 7.372 7.801 0.739", "Mo 9.672 3.852 0.741", "Mo 14.148 11.671 0.774", "Si 14.221 6.475 0.783", "Mo 11.906 7.844 0.814", "Mo 5.170 3.839 0.820", "Si 5.207 1.284 0.845", "Si 5.196 6.381 0.853", "Si 9.777 9.135 0.862", "Si 9.551 1.259 0.918", "Si 18.684 9.075 0.961", "Si 13.561 1.619 1.105", "Si 10.807 4.502 2.856", "Mo 1.801 1.883 2.882", "Si 17.550 11.033 2.889", "Si 8.551 11.036 2.892", "Si 15.311 4.529 2.897", "Si 13.071 11.020 2.904", "Si 8.576 3.204 2.910", "Si 13.061 8.453 2.915", "Si 15.357 7.147 2.922", "Si 13.050 3.307 2.927", "Si 6.303 4.482 2.928", "Mo 8.556 5.828 2.937", "Si 8.514 8.411 2.937", "Si 10.822 7.130 2.941", "Si 4.030 0.562 2.944", "Mo 13.075 5.841 2.959", "Si 4.049 3.229 2.965", "Si 6.312 7.116 2.978", "Mo 10.836 1.870 2.986", "Mo 15.328 9.729 3.005", "Si 8.534 0.552 3.007", "Mo 6.290 1.892 3.009", "Mo 4.038 5.831 3.010", "Mo 6.296 9.727 3.015", "Mo 10.787 9.744 3.018", "Si 17.536 8.421 3.022", "Si 13.072 0.472 3.069", "Si 9.663 6.450 5.177", "Si 14.179 6.466 5.182", "Si 5.189 1.245 5.188", "Si 2.893 2.545 5.188", "Si 7.443 5.164 5.192", "Mo 14.204 3.845 5.193", "Si 14.204 9.092 5.195", "Si 9.679 9.082 5.203", "Si 9.718 1.256 5.205", "Mo 9.693 3.857 5.206", "Mo 9.649 11.709 5.206", "Si 11.944 5.167 5.207", "Si 16.432 10.375 5.212", "Si 5.148 6.462 5.212", "Si 0.672 1.255 5.213", "Si 11.941 2.557 5.216", "Mo 11.935 7.768 5.218", "Si 7.435 2.551 5.223", "Si 11.929 10.381 5.225", "Mo 5.167 3.859 5.226", "Si 2.900 5.170 5.228", "Mo 14.181 11.696 5.234", "Mo 7.421 7.767 5.236", "Mo 18.704 11.688 5.241", "Si 5.167 9.083 5.243", "Si 7.408 10.364 5.248", "Mo 16.450 7.769 5.249", "Si 4.033 0.574 7.423", "Si 10.808 7.110 7.443", "Si 15.324 7.138 7.450", "Mo 10.792 9.725 7.457", "Mo 1.772 1.900 7.457", "Si 4.050 3.212 7.460", "Mo 10.813 1.925 7.461", "Si 8.570 0.608 7.465", "Mo 6.303 1.895 7.465", "Mo 4.020 5.822 7.473", "Si 13.055 0.604 7.473", "Si 13.059 8.431 7.476", "Mo 13.079 5.802 7.478", "Mo 8.555 5.791 7.480", "Si 6.293 4.502 7.482", "Mo 15.312 9.749 7.486", "Si 8.516 11.021 7.487", "Si 8.546 8.404 7.491", "Si 6.291 7.118 7.498", "Mo 6.277 9.707 7.499", "Si 13.052 11.048 7.501", "Si 8.579 3.210 7.503", "Si 17.581 11.048 7.506", "Si 15.320 4.495 7.521", "Si 13.064 3.197 7.528", "Si 10.815 4.483 7.528", "Si 17.610 8.458 7.552", "Mo 5.141 3.854 9.617", "Si 5.123 1.256 9.640", "Mo 9.589 11.662 9.644", "Si 2.924 2.447 9.651", "Mo 18.699 11.686 9.654", "Mo 11.959 7.749 9.655", "Si 14.140 1.252 9.677", "Si 9.723 6.436 9.685", "Mo 14.127 11.740 9.698", "Si 14.184 6.461 9.702", "Mo 16.440 7.837 9.708", "Si 9.792 1.281 9.726", "Mo 7.454 7.716 9.728", "Si 7.461 5.101 9.729", "Si 9.730 9.038 9.733", "Si 5.136 6.467 9.735", "Si 7.373 2.566 9.735", "Si 12.042 5.073 9.748", "Si 2.955 5.240 9.750", "Si 16.407 10.478 9.752", "Si 11.844 10.368 9.753", "Si 14.190 9.149 9.769", "Si 7.370 10.327 9.779", "Mo 9.734 3.854 9.784", "Mo 14.297 3.809 9.794", "Mo 5.130 9.131 10.204", "Mo 11.953 2.505 10.800", "Si 15.621 3.951 11.865", "Si 8.937 11.376 11.910", "Si 7.636 6.728 11.922", "Si 6.761 0.555 11.924", "Si 16.656 8.733 11.936", "O 10.048 3.686 11.936", "Si 12.298 7.589 11.978", "O 3.528 3.255 12.324", "O 5.420 1.308 12.517", "O 18.260 8.802 12.531", "O 12.489 2.000 12.603", "O 0.860 0.072 12.733", "O 8.756 5.873 12.737", "O 13.594 6.991 12.766", "O 9.609 10.230 12.831", "O 6.331 6.677 12.937", "O 15.784 9.655 12.939", "O 15.312 4.943 13.121", "O 11.335 8.140 13.163", "Si 9.431 4.449 13.217", "O 7.655 0.232 13.244", "Si 4.507 2.397 13.321", "Si 13.387 1.043 13.551", "Si 5.551 7.912 13.638", "Si 14.353 6.040 13.836", "Si 10.464 9.322 13.837", "Si 15.241 10.795 13.954", "O 8.234 3.624 14.006", "O 5.553 3.373 14.070", "O 10.607 4.825 14.279", "O 6.687 8.850 14.311", "O 3.502 1.600 14.311", "O 12.391 0.135 14.456", "O 14.384 1.893 14.527", "O 11.520 10.313 14.551", "O 4.445 7.343 14.656", "O 16.502 11.454 14.677", "O 13.227 5.280 14.691", "O 15.334 6.974 14.725", "O 9.381 8.595 14.778", "O 14.199 10.078 14.951", "Si 6.913 3.540 14.958", "Si 2.245 1.840 15.324", "Si 11.763 5.111 15.366", "Si 7.893 8.711 15.398", "Si 17.877 11.759 15.461", "Si 16.697 7.098 15.594", "Si 12.735 10.245 15.623", "O 6.728 4.905 15.807", "O 7.000 2.278 15.981", "O 2.440 3.274 16.017", "O 11.422 6.481 16.169", "O 7.645 7.361 16.211", "O 10.903 1.391 16.247", "O 7.862 10.014 16.326", "O 11.894 3.859 16.377", "O 2.292 0.635 16.399", "O 3.381 5.726 16.401", "O 12.681 11.621 16.447", "O 18.143 10.526 16.481", "O 12.494 8.937 16.509", "O 16.554 8.376 16.571", "Si 7.270 5.963 16.898", "Si 2.709 4.432 17.103", "Si 6.562 1.198 17.112", "Si 11.956 7.593 17.215", "Si 11.320 2.608 17.216", "Si 8.489 11.146 17.279", "Si 17.352 9.487 17.449", "O 8.623 5.361 17.540", "O 14.833 4.863 17.724", "O 7.915 0.764 17.903", "O 6.105 6.292 17.971", "O 13.236 7.009 17.999", "O 9.999 3.113 18.006", "O 5.399 1.790 18.072", "O 10.716 8.056 18.158", "O 9.702 10.533 18.166", "O 7.259 11.648 18.183", "O 3.744 3.879 18.201", "O 12.476 2.063 18.212", "O 16.251 10.337 18.290", "O 4.911 8.714 18.345", "Si 9.352 4.451 18.652", "Si 14.173 5.933 18.749", "Si 15.336 11.502 18.965", "Si 5.560 7.386 19.041", "Si 4.539 2.763 19.052", "Si 10.347 9.344 19.072", "Si 13.245 0.941 19.083", "O 10.563 5.316 19.303", "O 15.380 6.709 19.473", "O 8.220 4.056 19.722", "O 13.213 5.126 19.756", "O 11.718 9.816 19.777", "O 14.136 10.840 19.801", "O 18.897 11.811 19.908", "O 6.864 7.812 19.913", "O 3.435 1.948 19.921", "O 4.433 6.672 19.926", "O 9.573 0.618 19.937", "O 5.608 3.506 19.996", "O 0.761 1.682 20.035", "O 9.244 8.917 20.182", "Si 11.735 5.017 20.385", "Si 16.520 6.663 20.630", "Si 12.997 10.160 20.708", "Si 7.005 3.799 20.745", "Si 10.858 0.272 20.845", "Si 2.146 1.629 20.866", "O 11.549 3.495 20.899", "Si 7.978 8.313 20.953", "O 2.802 5.294 21.490", "O 13.618 8.910 21.526", "O 16.378 7.924 21.607", "O 2.365 0.235 21.636", "O 11.591 6.006 21.662", "O 7.434 2.557 21.688", "O 6.739 5.064 21.739", "O 17.234 10.795 21.851", "O 12.468 11.173 21.883", "O 7.200 9.367 21.969", "O 11.331 1.356 22.000", "O 8.478 7.139 22.009", "O 1.940 2.750 22.056", "Si 11.523 3.014 22.494"]}, "notes_on_the_results": {"doubts": ["The searches didn't all end on one form, so a lower one may have been missed.", "Every layer of the partner has left its own lattice, by 0.36 Å or more, so the values are for that distorted crystal.", "The bare, oxygen-rich face pairs its oxygens in ways that differ from case to case, and the lowest wasn't searched for, so its works may be high.", "For the cell that is parted in the wire our DFT code warned of lost_moment (in PBEsol and RPBE) and uncompensated_moments (in r²SCAN and r²SCAN+rVV10)."]}, "run_times": ["search for the interface's forms with the learned potentials PET-MAD-XS and PET-MAD, 6 runs (227 atoms): 3,817 to 6,472 s each on 16 vCPUs (AMD EPYC, Intel Xeon).", "r²SCAN relaxation of a bulk crystal, in our DFT code, 2 runs (6 to 9 atoms): 9 to 17 s each on 8 vCPUs (AMD EPYC).", "r²SCAN relaxation, in our DFT code, 42 runs (227 to 260 atoms): 8 to 49 s each on one H200.", "anneals by molecular dynamics, and relaxations with a learned potential, and not DFT, 13 runs (230 to 236 atoms): 388 to 1,071 s each on one shared H100.", "r²SCAN relaxation, in our DFT code, 39 runs (227 to 260 atoms): 13 to 74 s each on one H100.", "search for the second interface's translation with the learned potential PET-MAD (260 atoms): 963 s on 8 vCPUs (AMD EPYC).", "search for rearranged first layers with the learned potential PET-MAD, 2 runs (260 atoms): 1,096 to 1,917 s each on 16 vCPUs (AMD EPYC).", "search for exchanges of unlike atoms with the learned potential PET-MAD, 2 runs (260 atoms): 460 to 473 s each on 16 vCPUs (AMD EPYC, Intel Xeon).", "r²SCAN relaxation, in our DFT code, 3 runs (260 atoms): 195 to 453 s each on 32 vCPUs (Intel Xeon).", "r²SCAN single point, in our DFT code, 21 runs (254 to 260 atoms): 11 to 313 s each on one H100.", "r²SCAN+rVV10 relaxation of a bulk crystal, in our DFT code (6 atoms): 25 s on 8 vCPUs (AMD EPYC).", "r²SCAN+rVV10 single point, in our DFT code, 5 runs (254 to 260 atoms): 64 to 224 s each on one H100.", "PBEsol relaxation of a bulk crystal, in our DFT code (6 atoms): 18 s on 8 vCPUs (AMD EPYC).", "PBEsol single point, in our DFT code, 5 runs (254 to 260 atoms): 31 to 77 s each on one H100.", "RPBE relaxation of a bulk crystal, in our DFT code (6 atoms): 19 s on 8 vCPUs (AMD EPYC).", "RPBE single point, in our DFT code, 5 runs (254 to 260 atoms): 33 to 86 s each on one H100."]}